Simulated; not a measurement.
{"formula": "Ba4Ir3NbO12", "space_group": "R-3m", "property": "orbital make-up of the electronic states", "method": {"name": "r²SCAN, with Löwdin's projections of the states", "program": "our DFT code", "known_error": "In our tests on 61 crystals, our DFT code and VASP agreed within 0.05 eV on a centre and 1 point on a share nine times in ten, but another choice of orbitals often changes a share by 10 to 60% of itself, and typically moves a centre by 0.1 eV, or by 0.3 for an early metal's d and 0.7 for a metal's p."}, "notes": ["Our DFT code projects the states on free atoms' orbitals, made orthogonal by Löwdin's method, and our own script averages over energy, so counts and shares are approximate.", "A shell's centre is the mean energy of the middle 80% of its filled states, over all its element's atoms, and its marks are the means around their 10% and 90% points. Its count includes its share of the bonds, so a formally empty shell has one too.", "What a shell has below the lowest energy that is counted, as in the 2s bands of N, O and F, is left out, so its count can be short.", "Energies are from the valence-band top, and states are counted down to −12 eV, or −17 for Ba 5p. A shell may have gaps between its marks, so its centre is a mean and needn't be a level. Weight in a distant band can pull a mark far out, and the centre too.", "The shares of the highest filled and the lowest empty state are means over any states that are degenerate with them. Those within 0.3 eV can differ, since a flatter band nearby can outweigh that state.", "The rest of the states lies in shells that aren't named, such as most elements' outer s, or in no orbital, as between the atoms. Most metals' empty p shells aren't projected on, so their neighbours' counts and shares take in part of that weight.", "The empty d shell of Ba is projected on for the shares, and not for the counts.", "The d shell of Ba is wide enough to take in part of the neighbours' states, so its weight in the filled states can be too high.", "These states are calculated without spin–orbit coupling, which would split Ba 5p and Ir 5d."], "caution": "The crystal's structure or ground state is in some doubt; see the notes after the results.", "structure": {"cell": {"a": 5.784, "c": 28.605}, "sites": [["Ba", "6c", 0, 0, 0.2143], ["Ba", "6c", 0, 0, 0.3707], ["Ir", "3a", 0, 0, 0], ["Ir", "6c", 0, 0, 0.0877], ["Nb", "3b", 0, 0, 0.5], ["O", "18h", 0.1599, 0.8401, 0.9563], ["O", "18h", 0.1637, 0.8363, 0.5394]], "relaxed_in": "r²SCAN", "starting_structure": "a guess, made by putting other elements into another crystal's structure, and relaxing or resizing it with learned potentials"}, "values": {"filled_shells": {"Ba 5p": {"electrons_per_atom": 5.9, "centre_eV": -12.3, "lower_mark_eV": -12.6, "upper_mark_eV": -11.0}, "Ir 5d": {"electrons_per_atom": 6.8, "centre_eV": -3.79, "lower_mark_eV": -7.1, "upper_mark_eV": -0.5}, "Nb 4d": {"electrons_per_atom": 2.6, "centre_eV": -5.26, "lower_mark_eV": -7.3, "upper_mark_eV": -2.2}, "O 2p": {"electrons_per_atom": 5.0, "centre_eV": -4.17, "lower_mark_eV": -6.7, "upper_mark_eV": -1.7}}, "shares_within_0.3_eV_of_the_valence_band_top_percent": {"Ir 5d": 50, "O 2p": 46, "Ba 5d": 2, "the rest": 2}, "shares_within_0.3_eV_of_the_conduction_band_bottom_percent": {"Ir 5d": 69, "O 2p": 19, "Nb 4d": 8, "Ba 5d": 1, "the rest": 2}, "shares_of_the_highest_filled_state_percent": {"Ir 5d": 50, "O 2p": 48, "Ba 5d": 1, "the rest": 1}, "shares_of_the_lowest_empty_state_percent": {"Ir 5d": 66, "O 2p": 17, "Nb 4d": 14, "the rest": 3}}, "ground_state": {"method": "r²SCAN", "program": "our DFT code", "energy_above_hull_meV_per_atom": 0, "magnetic_order": "none"}, "notes_on_the_results": {"notes": ["The highest energy at which Ba 5p holds most of the states is −11.98 eV, and the next band begins 3.80 eV above that.", "The remaining notes are on the crystal's structure and ground state.", "In r²SCAN, a gap as narrow as this crystal's is often half the real one, or less."]}, "run_times": {"this_property": ["Our DFT code, r²SCAN single point with density of states, 2 runs (20 atoms, 6×6×6 k-mesh, 11×11×11 k-mesh for the density of states): 33 to 34 s each on 16 vCPUs (AMD EPYC).", "Of these, the runs added for the analysis of the shells (methods run: r²SCAN) used 8.8 vCPU-minutes.", "Of these, the runs added for the analysis of the band edges (methods run: r²SCAN) used 9.1 vCPU-minutes.", "A calculation may also rest on runs that weren't added for it."]}}